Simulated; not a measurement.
{"formula": "Ba3Ni7Al2", "space_group": "R-3m", "property": "Bader charges", "method": {"name": "r²SCAN, with Bader's analysis of the density", "program": "our DFT code", "known_error": "In our tests on over 100 crystals, our DFT code's and VASP's mean charges of an element differed by 0.01 e in the median, and by about 0.3 e at most, in perchlorates, where our DFT code's match a calculation with all the electrons."}, "notes": ["Sites are numbered by element in the order of the structure's list, and are given only where an element's atoms differ by 0.05 e or more.", "A Bader charge is not an oxidation state: in a salt it's usually smaller, and in an alloy it also counts how the atoms share the space.", "Our own script averages the atoms' charges, and gives any maximum of the density on a bond between two like atoms of a non-metal or metalloid to those atoms.", "Electrons between the atoms, as in an electride, count as an atom's unless the density has a maximum there."], "caution": "The crystal's structure or ground state is in some doubt; see the notes after the results.", "structure": {"cell": {"a": 5.954, "c": 22.002}, "sites": [["Ba", "3a", 0, 0, 0], ["Ba", "6c", 0, 0, 0.1529], ["Ni", "3b", 0, 0, 0.5], ["Ni", "18h", 0.1323, 0.8677, 0.4069], ["Al", "6c", 0, 0, 0.3143]], "relaxed_in": "r²SCAN", "starting_structure": "a guess, made by putting other elements into a structure that a learned potential had relaxed, and scaling its cell"}, "values": {"mean_charges_e": {"Ba": 1.09, "Ni": -0.88, "Al": 1.46}, "charges_of_unlike_sites_e": {"Ba1": 1.16, "Ba2": 1.06, "Ni1": -0.42, "Ni2": -0.96}, "mean_basin_volumes_Å3": {"Ba": 24.6, "Ni": 19.0, "Al": 9.2}}, "ground_state": {"method": "r²SCAN", "program": "our DFT code", "energy_above_hull_meV_per_atom": 221, "magnetic_order": "none"}, "notes_on_the_results": {"notes": ["The remaining notes are on the crystal's structure and ground state.", "The crystal's relaxation moved far from the starting structure."]}, "run_times": {"this_property": ["Our DFT code, r²SCAN single point with Bader charges (12 atoms, 500 k-points): 40 s on 4 vCPUs (AMD EPYC)."]}}